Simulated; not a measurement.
{"material": "C2/c LaNbO₄(110) on Fm-3m CaO(100)", "family": "junctions of semiconductors and insulators", "design": {"substrate": "CaO", "film": "LaNbO4", "fit": 1}, "method": "One abrupt interface between two stoichiometric slabs in vacuum, at 0 K, with the film strained to the substrate. Indices are on the axes of each space group's standard setting. Each crystal was relaxed beforehand in r²SCAN+rVV10 in VASP. The learned potential PET-MAD ranked its faces and endings, and with D3 chose the arrangement, and but for magnetic metals and some other magnets set the film's thinning and inner displacements and each slab's far face, which DFT holds as they are. r²SCAN+rVV10 in our DFT code (PAW, 480 eV, dipole correction) relaxed up to 6 Å on each side of the interface, and the same atoms of each slab alone, for up to three pairs of endings. The values are those of the pair with the highest work of separation less the cost of its two cuts, which is the potential's less what the bare slabs gain in DFT. Band edges are those of the unstrained bulk crystals in HSE06, plus any spin–orbit shift from r²SCAN in VASP, lined up by the atoms' potentials in each slab's middle, and followed to the interface along any field there.", "check_against_measurements": {"summary": "The valence offsets were compared with published measurements on 103 pairs, whatever face was measured, and the conduction offsets on 40, many of them derived from measured gaps. They were 0.91 and 0.93 eV off (root mean square). Half of the valence offsets were within 0.38 eV, but 19 missed by over 1 eV, and the worst by 3.9 eV. Sorted afterwards, those with a face that is said to be made neutral by a partly filled plane, or with a warning of a field, did no better than predicting no change, and those with a gap of over 6 eV were about 1.2 eV off. The work and the dipole are unchecked. About a fifth of the library was added after this comparison: most of its magnets, ordered alloys and semimetals, every crystal of over 24 atoms, and those with Pr, Nd or a noble gas.", "properties": {"valence offset": {"bar": "missed, with a mean error in a change of 0.92 eV, against a bar of 0.35 and 1.76 for predicting no change", "least_change_taken_as_resolved": "0.95 eV"}, "conduction offset": {"bar": "missed, with a mean error in a change of 0.70 eV, against a bar of 0.35 and 1.42 for predicting no change", "least_change_taken_as_resolved": "0.95 eV"}}}, "known_limit": "Our DFT code often warns that a k-mesh, which is shifted off Γ, lacks the crystal's symmetry. For 107 bulk crystals with that warning, the HSE06 gaps were within 0.1 eV of VASP's. Its effect on the slabs is untested.", "warnings": ["Nothing tests how far the two crystals would react in time, or whether this interface could be grown. Other faces, endings or oxygen contents can give very different values."], "substrate": {"formula": "CaO", "space_group": "Fm-3m", "lattice_lengths_A": [4.793, 4.793, 4.793], "face": "(100)", "cells_in_the_ending": 1, "outer_planes_before_relaxing": "CaO, CaO at 2.4 Å", "on_the_relaxed_bare_face": "each element's outermost atom lies at a depth of 0.0 Å for Ca and 0.0 Å for O", "hse06_gap_eV": 5.31, "r2scan_rvv10_gap_without_spin_orbit_coupling_eV": 4.16, "spin_orbit_coupling_included": false, "bare_ionisation_energy_eV": 5.2, "bare_electron_affinity_eV": -0.12}, "film": {"formula": "LaNbO4", "space_group": "C2/c", "lattice_lengths_A": [7.321, 11.467, 5.193], "face": "(110)", "cells_in_the_ending": 1, "outer_planes_before_relaxing": "LaO, O at 0.5 Å, O at 0.8 Å, NbO at 1.4 Å", "on_the_relaxed_bare_face": "each element's outermost atom lies at a depth of 0.0 Å for O, 0.3 Å for La and 1.1 Å for Nb", "note": "The lattice lengths are the unstrained crystal's, and the bare levels the strained film's.", "hse06_gap_eV": 5.26, "r2scan_rvv10_gap_without_spin_orbit_coupling_eV": 4.21, "spin_orbit_coupling_included": true, "bare_ionisation_energy_eV": 6.33, "bare_electron_affinity_eV": 1.07}, "fit": "2 cells of LaNbO₄(110) on 6 of CaO(100), with [1-10] along [011], in 68.9 Å² and 192 atoms; the film is strained by +4.9% and −0.7% in the plane and −1.2% along its normal", "values": {"valence_offset_eV": -0.8, "conduction_offset_eV": -0.85, "work_of_separation_J_per_m2": 0.8, "shortest_distance_across_A": 2.32, "interface_dipole_eV": 0.33, "alignment": "staggered (type II), with the lower conduction edge in LaNbO₄ and the higher valence edge in CaO"}, "standard_errors": {}, "definitions": {"valence_offset_eV": "The film's valence edge less the substrate's.", "conduction_offset_eV": "The film's conduction edge less the substrate's.", "work_of_separation_J_per_m2": "The energy to part the interface into two relaxed slabs, with the film still strained.", "shortest_distance_across_A": "The shortest distance between an atom of the substrate and one of the film.", "interface_dipole_eV": "How far joining raises the film's levels against the substrate's, from where a common vacuum level puts them."}, "search": ["the learned potential PET-MAD, with D3's dispersion, relaxed 32 placings, and has a work of separation of 0.83 J/m² for this one", "CaO ends, before relaxing and in one cell of its face, in CaO, CaO at 2.4 Å", "LaNbO₄ ends, before relaxing and in one cell of its face, in LaO, O at 0.5 Å, O at 0.8 Å, NbO at 1.4 Å"], "other_endings": [], "bonding": "shortest distance across 2.32 Å (O–Ca, the film's atom first); contacts within 1.17 times their covalent radii and 0.7 Å of both atoms' shortest: O–Ca 4.4 per nm² at 2.32–2.47 Å, La–O 2.9 per nm² at 2.40–2.51 Å, La–Ca 1.5 per nm² at 3.16 Å", "structure": {"cell_A": [[-6.778, 0.0, 0.0], [-3.389, -10.168, 0.0], [0.0, 0.0, 51.2]], "symbols": "Ca O Ca O Ca O Ca O Ca O Ca O Ca O Ca O Ca O Ca O Ca O Ca O Ca O Ca O Ca O Ca O Ca O Ca O Ca O Ca O Ca O Ca O Ca O Ca O Ca O Ca O Ca O Ca O Ca O Ca O Ca O Ca O Ca O Ca O Ca O Ca O Ca O Ca O Ca O Ca O Ca O Ca O Ca O Ca O Ca O Ca O Ca O Ca O La O O O Nb O O Nb O O O La La O O O Nb O O Nb O O O La La O O O Nb O O Nb O O O La La O O O Nb O O Nb O O O La La O O O Nb O O Nb O O O La La O O O Nb O O Nb O O O La La O O O Nb O O Nb O O O La La O O O Nb O O Nb O O O La", "substrate_atoms": 96, "positions_from_the_learned_potential_A": [[-5.08, -5.09, 6.79], [-6.78, -6.78, 6.82], [-6.78, -6.78, 9.15], [-5.08, -5.08, 9.16], [-5.08, -5.08, 11.55], [-6.78, -6.78, 11.55], [-6.78, -6.78, 13.94], [-5.08, -5.08, 13.94], [-5.08, -5.08, 16.34], [-6.78, -6.78, 16.34], [-6.78, -6.78, 18.74], [-5.08, -5.08, 18.74], [-5.08, -5.07, 21.15], [-6.75, -6.75, 21.11], [-6.81, -6.8, 23.6], [-4.94, -5.17, 23.79], [-5.08, -1.7, 6.79], [-6.78, -3.39, 6.82], [-6.78, -3.39, 9.15], [-5.08, -1.69, 9.16], [-5.08, -1.69, 11.55], [-6.78, -3.39, 11.55], [-6.78, -3.39, 13.94], [-5.08, -1.69, 13.94], [-5.08, -1.69, 16.34], [-6.78, -3.39, 16.34], [-6.78, -3.39, 18.74], [-5.08, -1.69, 18.74], [-5.08, -1.7, 21.17], [-6.73, -3.39, 21.22], [-6.89, -3.45, 23.7], [-5.17, -1.63, 23.91], [-8.47, -5.09, 6.79], [-3.39, -6.78, 6.82], [-3.39, -6.78, 9.15], [-1.7, -5.08, 9.16], [-1.69, -5.08, 11.55], [-3.39, -6.78, 11.55], [-3.39, -6.78, 13.94], [-1.69, -5.08, 13.94], [-1.69, -5.08, 16.34], [-3.39, -6.78, 16.34], [-3.39, -6.78, 18.74], [-1.69, -5.08, 18.74], [-8.44, -5.06, 21.11], [-3.4, -6.76, 21.05], [-3.29, -6.84, 23.24], [-8.46, -5.13, 23.38], [-1.69, -1.7, 6.79], [-3.39, -3.39, 6.82], [-3.39, -3.39, 9.15], [-1.7, -1.69, 9.16], [-1.69, -1.69, 11.55], [-3.39, -3.39, 11.55], [-3.39, -3.39, 13.94], [-1.69, -1.69, 13.94], [-1.69, -1.69, 16.34], [-3.39, -3.39, 16.34], [-3.39, -3.39, 18.74], [-1.69, -1.69, 18.74], [-1.71, -1.7, 21.15], [-3.43, -3.38, 21.17], [-3.31, -3.39, 23.61], [-1.69, -1.68, 23.42], [-5.08, -8.48, 6.79], [-3.39, -0.0, 6.82], [-3.39, -0.0, 9.15], [-5.08, -8.47, 9.16], [-5.08, -8.47, 11.55], [-3.39, 0.0, 11.55], [-3.39, 0.0, 13.94], [-5.08, -8.47, 13.94], [-5.08, -8.47, 16.34], [-3.39, 0.0, 16.34], [-6.78, -10.17, 18.74], [-5.08, -8.47, 18.74], [-5.12, -8.47, 21.09], [-3.41, -0.02, 21.14], [-6.75, -10.04, 23.7], [-5.06, -8.42, 23.39], [-8.47, -8.48, 6.79], [-6.78, -0.0, 6.82], [-6.78, -0.0, 9.15], [-8.47, -8.47, 9.16], [-8.47, -8.47, 11.55], [-10.17, -10.17, 11.55], [-6.78, 0.0, 13.94], [-8.47, -8.47, 13.94], [-8.47, -8.47, 16.34], [-10.17, -10.17, 16.34], [-6.78, 0.0, 18.74], [-8.47, -8.47, 18.74], [-8.43, -8.5, 21.08], [-6.78, -0.02, 21.12], [-3.49, -10.09, 23.42], [-8.51, -8.47, 23.32], [-3.8, -3.96, 44.12], [-5.05, -6.1, 44.41], [-1.52, -3.7, 44.1], [-8.23, -6.74, 43.54], [-7.3, -2.35, 43.29], [-5.69, -3.26, 42.9], [-3.45, -5.13, 42.21], [-8.58, -6.01, 41.89], [-6.23, -6.73, 41.62], [-7.69, -4.56, 41.04], [-8.86, -7.46, 40.78], [-5.3, -4.48, 40.7], [-1.82, -2.96, 39.44], [-3.31, -5.13, 39.35], [-6.13, -2.95, 38.99], [-5.92, -5.77, 38.63], [-3.6, -6.51, 38.16], [-8.68, -7.19, 37.88], [-8.12, -4.08, 37.34], [-6.42, -4.77, 37.06], [-4.11, -5.51, 36.6], [-5.59, -3.23, 36.25], [-6.71, -6.15, 35.86], [-3.12, -3.24, 35.79], [-4.77, -6.75, 34.51], [-7.95, -3.84, 34.42], [-2.3, -6.75, 34.06], [-3.79, -4.48, 33.7], [-8.24, -5.23, 33.23], [-6.54, -5.9, 32.95], [-5.98, -2.79, 32.41], [-4.28, -3.48, 32.13], [-1.97, -4.22, 31.67], [-8.53, -7.03, 31.32], [-4.57, -4.86, 30.93], [-6.07, -7.08, 30.86], [-2.62, -5.6, 29.56], [-5.86, -2.47, 29.41], [-6.99, -5.48, 29.28], [-1.6, -3.34, 28.73], [-6.16, -4.02, 28.44], [-4.5, -4.83, 28.08], [-9.05, -6.89, 27.24], [-7.43, -7.82, 26.99], [-6.54, -3.47, 26.68], [-6.59, -6.49, 25.97], [-2.83, -3.71, 25.88], [-4.31, -5.96, 26.09], [-8.89, -9.05, 44.12], [-6.75, -1.02, 44.41], [-6.6, -8.78, 44.1], [-3.15, -1.65, 43.54], [-5.61, -7.44, 43.29], [-3.99, -8.34, 42.9], [-5.14, -0.04, 42.21], [-3.5, -0.93, 41.89], [-1.14, -1.64, 41.62], [-5.99, -9.64, 41.04], [-3.78, -2.38, 40.78], [-3.6, -9.56, 40.7], [-6.91, -8.04, 39.44], [-5.01, -0.04, 39.35], [-4.44, -8.04, 38.99], [-0.84, -0.68, 38.63], [-5.3, -1.43, 38.16], [-3.59, -2.1, 37.88], [-6.43, -9.17, 37.34], [-4.72, -9.85, 37.06], [-5.8, -0.43, 36.6], [-3.89, -8.32, 36.25], [-1.63, -1.06, 35.86], [-8.2, -8.32, 35.79], [-6.46, -1.67, 34.51], [-6.26, -8.92, 34.42], [-3.99, -1.67, 34.06], [-8.87, -9.56, 33.7], [-3.16, -0.14, 33.23], [-1.45, -0.82, 32.95], [-4.29, -7.88, 32.41], [-9.36, -8.56, 32.13], [-7.05, -9.31, 31.67], [-3.45, -1.95, 31.32], [-9.66, -9.94, 30.93], [-0.99, -1.96, 30.87], [-4.27, -0.38, 29.62], [-4.11, -7.6, 29.51], [-1.83, -0.32, 29.26], [-6.89, -8.31, 28.75], [-4.31, -9.07, 28.37], [-9.39, -9.79, 28.04], [-3.76, -1.7, 27.6], [-2.16, -2.51, 27.1], [-4.9, -8.29, 26.83], [-1.16, -1.12, 26.41], [-7.61, -9.31, 25.92], [-5.58, -1.19, 26.23]], "relaxed_positions_A": [[-5.08, -5.09, 6.79], [-6.78, -6.78, 6.82], [-6.78, -6.78, 9.15], [-5.08, -5.08, 9.16], [-5.08, -5.08, 11.55], [-6.78, -6.78, 11.55], [-6.78, -6.78, 13.94], [-5.08, -5.08, 13.94], [-5.08, -5.08, 16.34], [-6.78, -6.78, 16.34], [-6.78, -6.78, 18.74], [-5.08, -5.08, 18.74], [-5.09, -5.07, 21.14], [-6.75, -6.75, 21.11], [-6.81, -6.8, 23.62], [-4.94, -5.17, 23.79], [-5.08, -1.7, 6.79], [-6.78, -3.39, 6.82], [-6.78, -3.39, 9.15], [-5.08, -1.69, 9.16], [-5.08, -1.69, 11.55], [-6.78, -3.39, 11.55], [-6.78, -3.39, 13.94], [-5.08, -1.69, 13.94], [-5.08, -1.69, 16.34], [-6.78, -3.39, 16.34], [-6.78, -3.39, 18.74], [-5.08, -1.69, 18.74], [-5.08, -1.69, 21.16], [-6.73, -3.39, 21.22], [-6.9, -3.45, 23.72], [-5.17, -1.63, 23.91], [-8.47, -5.09, 6.79], [-3.39, -6.78, 6.82], [-3.39, -6.78, 9.15], [-1.7, -5.08, 9.16], [-1.69, -5.08, 11.55], [-3.39, -6.78, 11.55], [-3.39, -6.78, 13.94], [-1.69, -5.08, 13.94], [-1.69, -5.08, 16.34], [-3.39, -6.78, 16.34], [-3.39, -6.78, 18.74], [-1.69, -5.08, 18.74], [-8.44, -5.06, 21.11], [-3.4, -6.76, 21.05], [-3.29, -6.84, 23.25], [-8.47, -5.13, 23.38], [-1.69, -1.7, 6.79], [-3.39, -3.39, 6.82], [-3.39, -3.39, 9.15], [-1.7, -1.69, 9.16], [-1.69, -1.69, 11.55], [-3.39, -3.39, 11.55], [-3.39, -3.39, 13.94], [-1.69, -1.69, 13.94], [-1.69, -1.69, 16.34], [-3.39, -3.39, 16.34], [-3.39, -3.39, 18.74], [-1.69, -1.69, 18.74], [-1.72, -1.7, 21.15], [-3.43, -3.38, 21.17], [-3.31, -3.39, 23.61], [-1.7, -1.69, 23.42], [-5.08, -8.48, 6.79], [-3.39, -0.0, 6.82], [-3.39, -0.0, 9.15], [-5.08, -8.47, 9.16], [-5.08, -8.47, 11.55], [-3.39, 0.0, 11.55], [-3.39, 0.0, 13.94], [-5.08, -8.47, 13.94], [-5.08, -8.47, 16.34], [-3.39, 0.0, 16.34], [-6.78, -10.17, 18.74], [-5.08, -8.47, 18.74], [-5.13, -8.47, 21.09], [-3.41, -0.02, 21.14], [-6.75, -10.04, 23.71], [-5.06, -8.41, 23.39], [-8.47, -8.48, 6.79], [-6.78, -0.0, 6.82], [-6.78, -0.0, 9.15], [-8.47, -8.47, 9.16], [-8.47, -8.47, 11.55], [-10.17, -10.17, 11.55], [-6.78, 0.0, 13.94], [-8.47, -8.47, 13.94], [-8.47, -8.47, 16.34], [-10.17, -10.17, 16.34], [-6.78, 0.0, 18.74], [-8.47, -8.47, 18.74], [-8.43, -8.5, 21.08], [-6.78, -0.02, 21.12], [-3.49, -10.09, 23.42], [-8.51, -8.47, 23.31], [-3.81, -3.97, 44.14], [-5.06, -6.1, 44.43], [-1.52, -3.7, 44.12], [-8.24, -6.74, 43.55], [-7.31, -2.36, 43.31], [-5.69, -3.26, 42.91], [-3.46, -5.13, 42.23], [-8.59, -6.01, 41.9], [-6.23, -6.73, 41.63], [-7.7, -4.56, 41.05], [-8.87, -7.47, 40.79], [-5.31, -4.48, 40.72], [-1.83, -2.96, 39.46], [-3.32, -5.13, 39.37], [-6.14, -2.96, 39.0], [-5.93, -5.77, 38.65], [-3.61, -6.52, 38.18], [-8.68, -7.19, 37.9], [-8.13, -4.08, 37.35], [-6.42, -4.77, 37.08], [-4.11, -5.51, 36.62], [-5.59, -3.24, 36.26], [-6.72, -6.15, 35.88], [-3.12, -3.24, 35.8], [-4.78, -6.76, 34.53], [-7.96, -3.84, 34.44], [-2.31, -6.76, 34.07], [-3.79, -4.48, 33.72], [-8.25, -5.23, 33.25], [-6.54, -5.9, 32.97], [-5.99, -2.8, 32.42], [-4.29, -3.48, 32.15], [-1.98, -4.23, 31.69], [-8.54, -7.03, 31.33], [-4.58, -4.86, 30.95], [-6.08, -7.09, 30.86], [-2.63, -5.6, 29.57], [-5.84, -2.5, 29.44], [-6.99, -5.51, 29.26], [-1.59, -3.36, 28.73], [-6.18, -4.02, 28.44], [-4.5, -4.82, 28.08], [-9.06, -6.91, 27.25], [-7.42, -7.83, 27.01], [-6.57, -3.46, 26.68], [-6.6, -6.48, 26.0], [-2.83, -3.68, 25.86], [-4.32, -5.95, 26.1], [-8.89, -9.05, 44.14], [-6.76, -1.02, 44.43], [-6.61, -8.78, 44.12], [-3.15, -1.66, 43.55], [-5.62, -7.44, 43.31], [-4.0, -8.35, 42.91], [-5.15, -0.05, 42.23], [-3.5, -0.93, 41.9], [-1.15, -1.65, 41.63], [-6.0, -9.64, 41.05], [-3.79, -2.38, 40.79], [-3.61, -9.57, 40.72], [-6.91, -8.05, 39.46], [-5.01, -0.05, 39.37], [-4.44, -8.04, 39.0], [-0.85, -0.69, 38.65], [-5.3, -1.43, 38.18], [-3.6, -2.11, 37.9], [-6.43, -9.17, 37.35], [-4.73, -9.86, 37.08], [-5.81, -0.43, 36.62], [-3.9, -8.32, 36.26], [-1.63, -1.06, 35.88], [-8.21, -8.33, 35.8], [-6.47, -1.67, 34.53], [-6.27, -8.93, 34.44], [-4.0, -1.67, 34.07], [-8.88, -9.57, 33.72], [-3.17, -0.15, 33.25], [-1.46, -0.82, 32.97], [-4.3, -7.88, 32.42], [-9.37, -8.57, 32.15], [-7.06, -9.31, 31.69], [-3.45, -1.95, 31.33], [-9.66, -9.95, 30.95], [-1.0, -1.97, 30.88], [-4.27, -0.39, 29.63], [-4.1, -7.63, 29.53], [-1.82, -0.35, 29.25], [-6.87, -8.34, 28.77], [-4.31, -9.08, 28.38], [-9.38, -9.77, 28.03], [-3.75, -1.7, 27.6], [-2.14, -2.5, 27.1], [-4.94, -8.3, 26.84], [-1.16, -1.09, 26.41], [-7.62, -9.3, 25.9], [-5.57, -1.2, 26.23]], "largest_force_eV_per_A": 0.036}, "run_times": ["structure search with the learned potential PET-MAD and D3 (192 atoms): 421 s on 16 vCPUs (AMD EPYC).", "r²SCAN+rVV10 potentials and edges of a bulk crystal in our DFT code, 2 runs (2 to 12 atoms): 4 to 7 s each on 16 vCPUs (AMD EPYC).", "HSE06 band edges of a bulk crystal in our DFT code, 2 runs (2 to 12 atoms): 9 to 18 s each on 16 vCPUs (AMD EPYC, Intel Xeon).", "r²SCAN+rVV10 relaxation of a slab in our DFT code, 3 runs (96 to 192 atoms): 48 to 482 s each on 16 vCPUs (AMD EPYC, Intel Xeon).", "r²SCAN+rVV10 single point of a slab in our DFT code, 3 runs (96 to 192 atoms): 26 to 198 s each on 16 vCPUs (AMD EPYC, Intel Xeon)."]}